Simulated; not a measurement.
{"series": "Competing phases: perovskite SrTiO₃ with 1 Ca for Sr in 8 formula units, made neutral, with its cations in a quasi-random order, stress-free", "what_changes": "what makes it neutral", "about": "These values are gathered from the members' own records, and the series may have further members that aren't given here. A pair of members is compared in the methods that have both. The methods disagree on it if two put it in opposite orders, each by more than any stated margin, and it's otherwise too close to tell if one is within that margin. Signs are counted likewise. A percentage is null where the mean size is within the margin. Agreement between methods doesn't show that they're right.", "quantities": [{"quantity": "its energy over the compounds into which it could split, in meV per formula unit", "methods_and_checks": ["DFT in VASP at 0 K, in small ordered cells, from structures that the learned potential PET-MAD proposed. Each functional has its own relaxations, but for HSE06, which is on the r²SCAN+rVV10 structures. For such cells it has no check against measurements. A doped cell is one arrangement in one shape of cell, either of which can decide the sign of a change."], "members": [{"member": "1 Hf for Ti", "r²SCAN+rVV10": 70.4, "PBEsol": 63.8, "LDA": 73.2, "HSE06": 66.0}, {"member": "1 Zr for Ti", "r²SCAN+rVV10": 76.9, "PBEsol": 67.1, "LDA": 78.1, "HSE06": 69.9}], "agreement": {"margin": 1.5, "all methods": {"on_each_member's_sign": {"agree": 2, "disagree": 0}, "on_each_pair's_order": {"agree": 1, "disagree": 0}}, "PBEsol against r²SCAN+rVV10": {"on_each_member's_sign": {"agree": 2, "disagree": 0}, "on_each_pair's_order": {"agree": 1, "disagree": 0}, "mean_difference": -8.2, "mean_absolute_difference_as_percent_of_the_mean_size": 11.1, "mean_absolute_difference_in_changes_between_members_as_percent_of_their_mean_size": 49.2}, "LDA against r²SCAN+rVV10": {"on_each_member's_sign": {"agree": 2, "disagree": 0}, "on_each_pair's_order": {"agree": 1, "disagree": 0}, "mean_difference": 2.0, "mean_absolute_difference_as_percent_of_the_mean_size": 2.7, "mean_absolute_difference_in_changes_between_members_as_percent_of_their_mean_size": 24.6}, "HSE06 against r²SCAN+rVV10": {"on_each_member's_sign": {"agree": 2, "disagree": 0}, "on_each_pair's_order": {"agree": 1, "disagree": 0}, "mean_difference": -5.7, "mean_absolute_difference_as_percent_of_the_mean_size": 7.7, "mean_absolute_difference_in_changes_between_members_as_percent_of_their_mean_size": 40.0}}}]}